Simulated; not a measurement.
{"series": "Adsorption of substituted benzenes on hydroxylated anatase TiO₂(001), with 4.7 terminal OH per nm²", "what_changes": "the substituent", "about": "These values are gathered from the members' own records, and the series may have further members that aren't given here. A pair of members is compared in the methods that have both. The methods disagree on it if two put it in opposite orders, each by more than any stated margin, and it's otherwise too close to tell if one is within that margin. Signs are counted likewise. A percentage is null where the mean size is within the margin. Agreement between methods doesn't show that they're right.", "quantities": [{"quantity": "adsorption energy, in eV", "methods_and_checks": ["Plane-wave PAW DFT, with one adsorbate in a periodic slab's cell. A learned potential proposed the poses, r²SCAN+rVV10 relaxed the best, and the other functionals took its lowest structure, which they relaxed again on metals and left as it was elsewhere, so another form may be lower in them. Each value is for the lowest structure found in which the adsorbate stays whole, counted from the clean slab and the free adsorbate, and is negative for binding. A member that reacted in every start, or in effect in its lowest structure, is missing. Reactions weren't searched for and no barrier was calculated, so a member with no remark on a lower product may be only metastable too. Members can also differ in their cell, as each one's coverage shows, and unlike surfaces in their slab's thickness and in how fully they're ended."], "members": [{"member": "C6H6", "note": "0.8 per nm²; no bond to the surface; its class is unchecked against measurements", "r²SCAN+rVV10": -0.56, "rev-vdW-DF2": -0.47, "RPBE-D3": -0.6, "HSE06-D3": -0.7, "ωB97M-V": -0.59}, {"member": "aniline", "note": "0.8 per nm²; N bonded to the surface's Ti at 2.30 Å; its class is unchecked against measurements", "r²SCAN+rVV10": -1.07, "rev-vdW-DF2": -0.88, "RPBE-D3": -0.96, "HSE06-D3": -1.19, "ωB97M-V": -1.14}, {"member": "phenol", "note": "0.8 per nm²; hydrogen-bonded; its class is unchecked against measurements", "r²SCAN+rVV10": -0.96, "rev-vdW-DF2": -0.86, "RPBE-D3": -0.93, "HSE06-D3": -1.09, "ωB97M-V": -0.96}, {"member": "PhSH", "note": "0.8 per nm²; hydrogen-bonded; its class is unchecked against measurements", "r²SCAN+rVV10": -0.82, "rev-vdW-DF2": -0.72, "RPBE-D3": -0.83, "HSE06-D3": -1.0, "ωB97M-V": -0.82}, {"member": "benzaldehyde", "note": "0.8 per nm²; hydrogen-bonded; its class is unchecked against measurements", "r²SCAN+rVV10": -0.96, "rev-vdW-DF2": -0.85, "RPBE-D3": -0.92, "HSE06-D3": -1.07, "ωB97M-V": -0.94}], "agreement": {"margin": 0.05, "all methods": {"on_each_member's_sign": {"agree": 5, "disagree": 0}, "on_each_pair's_order": {"agree": 7, "disagree": 0, "too_close_to_tell": 3}}, "rev-vdW-DF2 against r²SCAN+rVV10": {"on_each_member's_sign": {"agree": 5, "disagree": 0}, "on_each_pair's_order": {"agree": 7, "disagree": 0, "too_close_to_tell": 3}, "mean_difference": 0.118, "mean_absolute_difference_as_percent_of_the_mean_size": 13.5, "mean_absolute_difference_in_changes_between_members_as_percent_of_their_mean_size": 18.1}, "RPBE-D3 against r²SCAN+rVV10": {"on_each_member's_sign": {"agree": 5, "disagree": 0}, "on_each_pair's_order": {"agree": 7, "disagree": 0, "too_close_to_tell": 3}, "mean_difference": 0.026, "mean_absolute_difference_as_percent_of_the_mean_size": 5.3, "mean_absolute_difference_in_changes_between_members_as_percent_of_their_mean_size": 30.2}, "HSE06-D3 against r²SCAN+rVV10": {"on_each_member's_sign": {"agree": 5, "disagree": 0}, "on_each_pair's_order": {"agree": 9, "disagree": 0, "too_close_to_tell": 1}, "mean_difference": -0.136, "mean_absolute_difference_as_percent_of_the_mean_size": 15.6, "mean_absolute_difference_in_changes_between_members_as_percent_of_their_mean_size": 13.8}, "ωB97M-V against r²SCAN+rVV10": {"on_each_member's_sign": {"agree": 5, "disagree": 0}, "on_each_pair's_order": {"agree": 9, "disagree": 0, "too_close_to_tell": 1}, "mean_difference": -0.016, "mean_absolute_difference_as_percent_of_the_mean_size": 2.7, "mean_absolute_difference_in_changes_between_members_as_percent_of_their_mean_size": 18.1}}}]}